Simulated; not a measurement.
{"formula": "Ag10In3", "space_group": "P6_3/m", "property": "orbital make-up of the electronic states", "method": {"name": "r²SCAN, with Löwdin's projections of the states", "program": "our DFT code", "known_error": "In our tests on 61 crystals, our DFT code and VASP agreed within 0.05 eV on a centre and 1 point on a share nine times in ten, but another choice of orbitals often changes a share by 10 to 60% of itself, and typically moves a centre by 0.1 eV, or by 0.3 for an early metal's d and 0.7 for a metal's p."}, "notes": ["Our DFT code projects the states on free atoms' orbitals, made orthogonal by Löwdin's method, and our own script averages over energy, so counts and shares are approximate.", "A shell's centre is the mean energy of the middle 80% of its filled states, over all its element's atoms, and its marks are the means around their 10% and 90% points. Its count includes its share of the bonds, so a formally empty shell has one too.", "Energies are from the Fermi level, and states are counted down to −12 eV, or −17 for In 5s and In 5p. A shell may have gaps between its marks, so its centre is a mean and needn't be a level. Weight in a distant band can pull a mark far out, and the centre too.", "Densities of states are of both spins, and are converged to about 5%, except beside narrow peaks and in dips. Those at the Fermi level are averaged over about 0.1 eV, so beside a steep edge they take in its tail.", "The rest of the states lies in shells that aren't named, such as most elements' outer s, or in no orbital, as between the atoms. Most metals' empty p shells aren't projected on, so their neighbours' counts and shares take in part of that weight.", "These states are calculated without spin–orbit coupling, which would split In 5p."], "structure": {"cell": {"a": 10.668, "c": 4.811}, "sites": [["Ag", "2c", "1/3", "2/3", 0.25], ["Ag", "6h", 0.0238, 0.4356, 0.25], ["Ag", "6h", 0.1771, 0.05, 0.25], ["Ag", "6h", 0.4892, 0.2822, 0.25], ["In", "6h", 0.1035, 0.742, 0.25]], "relaxed_in": "r²SCAN", "starting_structure": "a guess, made by putting other elements into another crystal's structure, and relaxing or resizing it with learned potentials"}, "values": {"filled_shells": {"Ag 4d": {"electrons_per_atom": 9.8, "centre_eV": -5.04, "lower_mark_eV": -6.2, "upper_mark_eV": -3.9}, "In 5s": {"electrons_per_atom": 1.4, "centre_eV": -5.9, "lower_mark_eV": -8.3, "upper_mark_eV": -1.2}, "In 5p": {"electrons_per_atom": 2.6, "centre_eV": -3.21, "lower_mark_eV": -6.4, "upper_mark_eV": -0.5}}, "states_at_the_fermi_level_per_eV_per_atom": 0.29, "mean_states_per_eV_per_atom_in_ranges_from_the_fermi_level": {"−1.5 to 0 eV": 0.29, "−0.3 to 0 eV": 0.29, "0 to 0.3 eV": 0.29, "0 to 1.5 eV": 0.25}, "shares_at_the_fermi_level_percent": {"In 5p": 45, "Ag 4d": 13, "In 5s": 9, "the rest": 33}, "states_at_the_fermi_level_per_eV_per_atom_of_its_element": {"Ag 4d": 0.05, "In 5s": 0.11, "In 5p": 0.57}}, "ground_state": {"method": "r²SCAN", "program": "our DFT code", "energy_above_hull_meV_per_atom": 0, "magnetic_order": "none"}, "notes_on_the_results": {"notes": ["Within 1.5 eV of the Fermi level the density of states, per eV and atom and averaged over about 0.1 eV, is highest (0.32) at −0.30 eV. Within 1.5 eV of the Fermi level it is lowest (0.22) at the upper end of that range."]}, "run_times": {"this_property": ["Our DFT code, r²SCAN single point with density of states (26 atoms, 128 k-points, 686-point k-mesh for the density of states): 98 s on 16 vCPUs (Intel Xeon)."]}}